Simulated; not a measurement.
{"property": "energy of slip along a plane", "host": "TaP", "host_structure": "NbAs-type", "slip": "slip by [0 1 0] on (0 0 1)", "series": ["The slip by [0 1 0] on (0 0 1) in NbAs-type crystals", "Slip in NbAs-type TaP"], "definition": "It's the generalised stacking-fault energy: the excess over the perfect crystal, for each unit of area, as the crystal above a plane slips on that below. Its highest value is the unstable fault energy, and isn't a dislocation's Peierls barrier. On the straight path the atoms and the cell relax only along the normal. Its second half mirrors its first. On the free path they also relax sideways, at right angles to the vector. No atom relaxes along the vector, and the plane keeps its smallest cell, so a lower route may exist. This slip was chosen for its wide gap and short vector, and needn't be one that the crystal uses. Where the plane has unlike gaps between its layers of atoms, the curve is for one of them, which the structure shows.", "method": "r²SCAN, with plane waves and PAW, in a leaning periodic cell of 16 atoms with no vacuum, and one slip plane in its 23 Å. The learned potential PET-MAD mapped 143 shifts, up to 1.2 Å to either side of the straight path, in each of 2 gaps between atomic planes, and chose the gap. Its lowest route gave the free path's starts. The plane waves faded out smoothly about a cutoff of 330 eV, with Gaussian smearing of 0.2 eV, and energies are taken to zero width. It was relaxed on 10×10×1 k-points, and its energy is on 17×17×2 (generalised). The DFT code's search for lower electronic states ran on each final structure, and included magnetic ones. PBEsol, RPBE and LDA repeated the highest points as single points on r²SCAN's structures, at 300, 300 and 300 eV. The structures were scaled by 0.994 for PBEsol, 1.008 for RPBE and 0.988 for LDA, which brings the pure host to that functional's own volume. There is no spin–orbit coupling, and no vibration or temperature. Neighbours are listed out to 3.08 Å, or to 1.22 times the nearest one's distance if that is more.", "known_errors": "The energy of slip hasn't been checked against measurements. Cells half as long again moved six curves' tops by 0.3% on average. A search on a wider grid, with about four times the points, found no lower unbroken path for any of 20 curves drawn at random.", "geometry_r2SCAN": {"vector_in_the_printed_cells_ang": [-3.323, 0.0, 0.0], "its_length_ang": 3.323, "gap_between_the_atomic_planes_ang": 1.9}, "straight_path": {"highest_energy_mJ_per_m2": {"r2SCAN": 2656, "PBEsol": 2480, "RPBE": 2377, "LDA": 2537}, "agreement": "The methods agree on the sign. They span 279, or 11% of their mean size.", "its_share_of_the_vector": 0.5, "steepest_slope_r2SCAN_GPa": 25.76, "curve_r2SCAN": {"share_of_the_vector": [0.083, 0.167, 0.25, 0.333, 0.417, 0.5], "energy_mJ_per_m2": [132, 532, 1157, 1856, 2438, 2656], "restoring_stress_GPa": [9.62, 19.04, 24.88, 23.84, 15.0, 0.0], "expansion_along_the_normal_ang": [0.01, 0.04, 0.09, 0.14, 0.19, 0.21], "shortest_distance_across_the_plane_ang": ["Ta–P 2.54", "Ta–P 2.58", "Ta–P 2.65", "Ta–P 2.75", "Ta–P 2.86", "P–P 2.91"]}, "at_the_highest_point_r2SCAN": {"on_the_coarser_mesh_mJ_per_m2": 2650, "nearest_inequivalent_atoms": [{"element": "Ta", "height_ang": -3.85, "neighbours_ang": "2 P at 2.508, 4 P at 2.535", "bader_charge_e": 1.35}, {"element": "P", "height_ang": -1.97, "neighbours_ang": "2 Ta at 2.508, 4 Ta at 2.569, 1 P at 2.906", "bader_charge_e": -1.37}, {"element": "Ta", "height_ang": -0.93, "neighbours_ang": "4 P at 2.569, 1 Ta at 2.977, 4 P at 3.001", "bader_charge_e": 1.3}, {"element": "P", "height_ang": 0.93, "neighbours_ang": "4 Ta at 2.599, 1 P at 2.906, 4 Ta at 3.001", "bader_charge_e": -1.2}, {"element": "Ta", "height_ang": 2.04, "neighbours_ang": "2 P at 2.519, 4 P at 2.599, 1 Ta at 2.977", "bader_charge_e": 1.27}, {"element": "P", "height_ang": 3.94, "neighbours_ang": "2 Ta at 2.519, 4 Ta at 2.538", "bader_charge_e": -1.35}], "cell_ang": [[3.323, 0.0, 0.0], [0.0, 3.323, 0.0], [-1.662, 0.0, 22.991]], "atoms_ang": ["P 0.000 1.662 0.857", "Ta 1.662 0.000 1.806", "P 0.000 0.000 3.705", "Ta 1.662 1.662 4.657", "P 1.662 0.000 6.548", "Ta 0.000 1.662 7.498", "P 1.662 1.662 9.376", "Ta 0.000 0.000 10.415", "P 1.662 1.662 12.282", "Ta 0.000 0.000 13.392", "P 1.662 0.000 15.285", "Ta 0.000 1.662 16.244", "P 0.000 0.000 18.145", "Ta 1.662 1.662 19.096", "P 0.000 1.662 20.997", "Ta 1.662 0.000 21.947"]}}, "free_path": "It leapt 1.7 Å sideways between two points, past a ridge that wasn't calculated, so it gives no barrier.", "perfect_crystal_r2SCAN": {"space_group": "I4_1md (109)", "unstrained_cell_to_which_the_indices_refer": {"a_ang": 3.323, "b_ang": 3.323, "c_ang": 11.389, "alpha": 90.0, "beta": 90.0, "gamma": 90.0}, "bulk_modulus_at_fixed_shape_and_sites_GPa": 214, "atoms": [{"element": "P", "neighbours_ang": "2 Ta at 2.524, 4 Ta at 2.534", "bader_charge_e": -1.34}, {"element": "Ta", "neighbours_ang": "2 P at 2.524, 4 P at 2.534", "bader_charge_e": 1.34}]}, "run_times": ["r²SCAN relaxation of the perfect crystal, in the DFT code (4 atoms): 161 s on 8 vCPUs (AMD EPYC).", "a search of paths of slip on the learned potential PET-MAD (8 atoms): 50 s on 16 vCPUs (AMD EPYC).", "r²SCAN single points of the perfect crystal, in the DFT code (16 atoms): 65 s on 8 vCPUs (AMD EPYC 9755).", "r²SCAN relaxations and single points along a slip, in the DFT code, 4 runs (16 atoms): 185 to 1,694 s each on 16 vCPUs (AMD EPYC, Intel Xeon).", "PBEsol search for the perfect crystal's volume, in the DFT code (4 atoms): 74 s on 8 vCPUs (Intel Xeon).", "PBEsol single points on r²SCAN's structures, in the DFT code (16 atoms): 124 s on 16 vCPUs (AMD EPYC).", "RPBE search for the perfect crystal's volume, in the DFT code (4 atoms): 83 s on 8 vCPUs (Intel Xeon).", "RPBE single points on r²SCAN's structures, in the DFT code (16 atoms): 85 s on 16 vCPUs (AMD EPYC).", "LDA search for the perfect crystal's volume, in the DFT code (4 atoms): 72 s on 8 vCPUs (Intel Xeon).", "LDA single points on r²SCAN's structures, in the DFT code (16 atoms): 78 s on 16 vCPUs (AMD EPYC)."]}